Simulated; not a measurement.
{"title": "Diffusion of P through IrSi, as an interstitial", "series": ["Light impurities in IrSi, between the sites", "P in silicides, between the sites"], "method": "Plane-wave PAW DFT in VASP 6.6.1, in a neutral periodic cell of the ideal crystal, of fixed size, with no spin–orbit coupling. The supercells have no spin, though PBEsol tested the guest's main structures for a moment. The learned potentials PET-OMat-S 1.0 and PET-MAD-S 1.6 proposed structures and shaped the optimiser's steps, and give none of the values. r²SCAN relaxed them with quicker settings: a coarse 2×2×2 k-mesh, a smearing of 0.2 eV, a cutoff of 400 eV, and softer PAW datasets, some with fewer semicore shells. Those also gave the guest's force constants, by central differences with the host held still. Its final energies are single points at 500 eV, with the recommended or harder datasets, on a 5×5×5 mesh in the coarse mesh's density (Harris's energy), extrapolated from a smearing of 0.1 eV to none. For those each structure was given any symmetry that it had within 0.1 Å, and stretched to those datasets' lattice, which was relaxed at 800 eV. r²SCAN+rVV10, PBEsol and RPBE gave single points at those structures on the coarse mesh, stretched to each one's own lattice (for r²SCAN+rVV10 only to first order, by the pressure), and take r²SCAN's correction for the mesh and its force constants. Each relaxed its own gases and elements.", "search": "Between them the potentials found 60 forms and tried 231 paths. r²SCAN's runs on those that could matter numbered 99 for single points, 15 for relaxations and 21 for searches for saddles. Each new saddle that converged was followed down to its ends. Twenty random cases were searched again, harder and from another seed but with the same potentials. They gave no path that was over 0.02 eV (1%) lower. The guest may push out a host atom that stays near, but the crystal has no other defect. In a real film, grain boundaries are often much faster than the lattice.", "definitions": "A migration barrier is the highest saddle of the lowest path found on which the guest can travel without end in those directions, over its lowest form. Directions are on the conventional cell's three axes. The diffusivity is a lone interstitial's, from harmonic transition-state theory for each hop found, summed over the crystal's network of them. It counts only the guest's own vibrations, and leaves out the host's, tunnelling, recrossing, expansion, melting and changes of phase. The theory fails where a barrier is under a few kT, and an error of 0.1 eV is 0.75 decades at 400 °C. The activation energy and D₀ are those of the tangent to ln D against 1/kT. The permeability is the interstitials' steady flux times a film's thickness, with 1 bar of each named gas on one side and no guest on the other. It assumes a dilute solution, surfaces in equilibrium with the gases, and that no compound of the guest forms, so under a reactive gas it's only a coefficient, to be scaled down to the guest's real activity. A relaxation volume is the defect's swelling of the crystal at a fixed shape: the rise in the cell's pressure times its volume, over the bulk modulus for an even scaling of the perfect crystal. A free crystal's can differ much where the crystal is anisotropic or its atoms shift under pressure, and a small one even in sign. The strain energy is roughly what the even swelling would release, and hasn't been taken off.", "known_errors": "We found no sound measurement for this sort of guest and host, so these values are unchecked. In tests, a still finer mesh moved barriers by up to 0.04 eV (3%) in eight cases, harder datasets at 600 eV by up to 0.01 eV (1%) in six, and a self-consistent density by as much in five. The fine mesh's own correction can be 0.2 eV (about 10%), so the path that the coarse one chose may not be quite the lowest. The cell's size wasn't tested. Relaxation volumes come from the coarse mesh, and were up to 12% off for five interstitials, and probably about 20% for copper's vacancy, though one doubtful test gave 50%. A hop that seemed to lie well under the highest had only one single point, which can miss its top.", "doubts": ["Some of these results are doubtful; see the notes after them."], "host": {"name": "IrSi", "structure": "MnP type", "space_group": "Pnma (62)", "r²SCAN lattice constants, Å": [5.548, 3.262, 6.273], "r²SCAN bulk modulus, under a uniform stretch with no relaxation, GPa": 263, "supercell": "96 sites, about 12 Å or more from their images", "formation energy, eV per atom": {"r²SCAN": -0.74, "r²SCAN+rVV10": -0.74, "PBEsol": -0.74, "RPBE": -0.68}, "r²SCAN mean Bader charges, e": {"Ir": -1.24, "Si": 1.24}}, "traps": "In r²SCAN, the Ir vacancy binds this guest by 1.87 eV. That vacancy isn't a plain one: with the guest a host atom takes another element's site. In r²SCAN, the Si vacancy binds this guest by 5.19 eV. With vacancies in equilibrium, r²SCAN has at most about 10^-12 of the guests as interstitials at 400 °C. So a measured diffusivity would be that much lower, unless the guest moves faster with vacancies, which wasn't calculated. Such traps lower the effective diffusivity, but not the steady permeation by interstitials.", "values": {"migration barrier along [0 1 0], eV": {"note": "In PBEsol this barrier is an estimate, as the highest hop there has no final energy. That hop keeps its height, with the quicker settings, relative to the nearest saddle in energy that has one.", "static": {"r²SCAN": 1.33, "r²SCAN+rVV10": 1.34, "PBEsol": 1.12, "RPBE": 1.1}, "with zero-point energies": {"r²SCAN": 1.31, "r²SCAN+rVV10": 1.32, "PBEsol": 1.1, "RPBE": 1.08}}, "migration barrier within the (0 0 1) plane, eV": {"static": {"r²SCAN": 1.63, "r²SCAN+rVV10": 1.68, "PBEsol": 1.46, "RPBE": 1.38}, "with zero-point energies": {"r²SCAN": 1.62, "r²SCAN+rVV10": 1.67, "PBEsol": 1.45, "RPBE": 1.36}}, "migration barrier in all three dimensions, eV": {"static": {"r²SCAN": 1.73, "r²SCAN+rVV10": 1.73, "PBEsol": 1.49, "RPBE": 1.5}, "with zero-point energies": {"r²SCAN": 1.72, "r²SCAN+rVV10": 1.72, "PBEsol": 1.48, "RPBE": 1.49}}, "agreement": "r²SCAN, r²SCAN+rVV10, PBEsol and RPBE put the lowest static barrier from 1.10 to 1.34 eV, a spread of 18% of r²SCAN's value.", "diffusivity in the fastest direction": {"direction, in r²SCAN at 400 °C": "along [0 1 0]", "log₁₀ D, with D in m²/s": {"100 °C": {"r²SCAN": -24.6, "r²SCAN+rVV10": -24.8, "PBEsol": -22.0, "RPBE": -21.5}, "400 °C": {"r²SCAN": -16.8, "r²SCAN+rVV10": -17.0, "PBEsol": -15.4, "RPBE": -15.1}, "800 °C": {"r²SCAN": -13.2, "r²SCAN+rVV10": -13.4, "PBEsol": -12.5, "RPBE": -12.2}}, "activation energy at 400 °C, eV": {"r²SCAN": 1.28, "r²SCAN+rVV10": 1.29, "PBEsol": 1.08, "RPBE": 1.05}, "log₁₀ D₀ at 400 °C, with D₀ in m²/s": {"r²SCAN": -7.2, "r²SCAN+rVV10": -7.3, "PBEsol": -7.4, "RPBE": -7.3}}, "diffusivity in the slowest direction": {"direction, in r²SCAN at 400 °C": "along [0 0 1]", "log₁₀ D, with D in m²/s": {"100 °C": {"r²SCAN": -29.7, "r²SCAN+rVV10": -29.8, "PBEsol": -26.6, "RPBE": -26.7}, "400 °C": {"r²SCAN": -19.4, "r²SCAN+rVV10": -19.5, "PBEsol": -17.7, "RPBE": -17.7}, "800 °C": {"r²SCAN": -14.7, "r²SCAN+rVV10": -14.8, "PBEsol": -13.7, "RPBE": -13.7}}, "activation energy at 400 °C, eV": {"r²SCAN": 1.7, "r²SCAN+rVV10": 1.7, "PBEsol": 1.46, "RPBE": 1.47}, "log₁₀ D₀ at 400 °C, with D₀ in m²/s": {"r²SCAN": -6.7, "r²SCAN+rVV10": -6.7, "PBEsol": -6.8, "RPBE": -6.7}}, "log₁₀ of the permeability in the fastest direction, in atoms m⁻¹ s⁻¹": {"under P₂": {"100 °C": {"r²SCAN": -14.7, "r²SCAN+rVV10": -12.9, "PBEsol": -11.3, "RPBE": -15.5}, "400 °C": {"r²SCAN": -0.4, "r²SCAN+rVV10": 0.5, "PBEsol": 1.3, "RPBE": -0.9}, "800 °C": {"r²SCAN": 6.2, "r²SCAN+rVV10": 6.7, "PBEsol": 7.2, "RPBE": 5.8}}, "under PH₃ and H₂": {"100 °C": {"r²SCAN": -21.0, "r²SCAN+rVV10": -19.3, "PBEsol": -18.9, "RPBE": -19.7}, "400 °C": {"r²SCAN": -1.5, "r²SCAN+rVV10": -0.6, "PBEsol": -0.5, "RPBE": -0.8}, "800 °C": {"r²SCAN": 7.6, "r²SCAN+rVV10": 8.1, "PBEsol": 8.1, "RPBE": 8.0}}}}, "the lowest form, in r²SCAN": {"form": "The guest is on a site of Si, 0.09 Å from its centre. An atom of Si (4.0 Å from the guest) lies off the sites, or shares one.", "guest's nearest atoms' distances, Å": {"Ir": [2.31, 2.35, 2.38, 2.46, 2.5, 2.52], "Si": [2.68, 2.76]}, "guest's Bader charge, e": 0.1, "guest's Bader volume, Å³": 12.0, "quanta of the guest's vibrations, meV": [38, 44, 51], "relaxation volume, Å³": 13.8, "strain energy of the fixed cell, eV": 0.12, "atoms around the guest (x y z from it, Å)": "Ir 0.99 -1.51 1.45; Ir 0.99 1.58 1.43; Ir -1.74 -0.03 -1.63; Ir 1.00 -0.19 -2.24; Ir -1.76 1.52 0.90; Ir -1.77 -1.53 0.95; Si 2.08 1.39 -0.97; Si 2.05 -1.71 -0.71; Si 0.03 -3.28 0.14; Si -0.29 3.34 0.24"}, "the highest saddle for travel along [0 1 0], in r²SCAN": {"on a hop in which": "the guest moves 0.84 Å", "form": "The guest lies 1.14 Å from the nearest site, which is one of Si. Site with no atom of its own within 0.7 Å: Si (1.1 Å from the guest). An atom of Si (2.4 Å from the guest) lies off the sites, or shares one.", "guest's nearest atoms' distances, Å": {"Ir": [2.28, 2.33, 2.4, 2.49, 2.92], "Si": [2.36, 2.45, 2.54]}, "guest's Bader charge, e": -0.25, "guest's Bader volume, Å³": 13.1, "quanta of the guest's vibrations across the path, meV": [42, 50], "relaxation volume, Å³": 15.5, "strain energy of the fixed cell, eV": 0.15, "atoms around the guest (x y z from it, Å)": "Ir -0.95 -1.11 1.76; Ir 1.85 -0.78 1.18; Si 0.24 -1.07 -2.08; Ir -0.88 0.96 -2.02; Si -2.31 0.62 0.55; Ir 1.88 0.70 -1.48; Si 0.16 2.49 -0.48; Ir -0.86 2.23 1.69; Si 0.91 0.74 2.73; Ir 1.93 2.28 1.18; Si -1.86 -2.68 0.18"}, "the highest saddle for travel within the (0 0 1) plane, in r²SCAN": {"on a hop in which": "an atom of Si moves 1.52 Å and the guest moves 1.11 Å", "form": "The guest lies 0.77 Å from the nearest site, which is one of Si. Site with no atom of its own within 0.7 Å: Si (0.8 Å from the guest). An atom of Si (2.1 Å from the guest) lies off the sites, or shares one.", "guest's nearest atoms' distances, Å": {"Si": [2.13], "Ir": [2.18, 2.33, 2.33, 2.72]}, "guest's Bader charge, e": -0.27, "guest's Bader volume, Å³": 13.7, "quanta of the guest's vibrations across the path, meV": [40, 65], "relaxation volume, Å³": 19.3, "strain energy of the fixed cell, eV": 0.22, "atoms around the guest (x y z from it, Å)": "Si 1.45 0.00 1.56; Ir -1.09 0.00 -1.89; Ir -0.96 1.91 0.93; Ir -0.96 -1.91 0.93; Ir 1.74 0.00 -2.10; Si -1.94 0.00 2.30; Ir 1.86 2.14 1.62; Ir 1.86 -2.14 1.62; Si 2.76 1.63 -0.65; Si 2.76 -1.63 -0.65; Si -2.80 1.68 -0.76; Si -2.80 -1.68 -0.76; Si 0.74 3.39 -0.01; Si 0.74 -3.39 -0.01"}, "the highest saddle for travel in all three dimensions, in r²SCAN": {"on a hop in which": "an atom of Si moves 1.45 Å", "form": "The guest lies 1.67 Å from the nearest site, which is one of Si. Site with no atom of its own within 0.7 Å: Si (1.7 Å from the guest). An atom of Si (2.4 Å from the guest) lies off the sites, or shares one.", "guest's nearest atoms' distances, Å": {"Si": [2.31, 2.43, 2.45, 2.68], "Ir": [2.32, 2.35, 2.38, 2.4, 2.43, 2.61]}, "guest's Bader charge, e": -0.23, "guest's Bader volume, Å³": 11.2, "quanta of the guest's vibrations, meV": [39, 46, 54], "relaxation volume, Å³": 14.7, "strain energy of the fixed cell, eV": 0.13, "atoms around the guest (x y z from it, Å)": "Si 0.11 -2.05 -1.07; Ir 0.97 -0.02 -2.11; Ir 0.99 -1.69 1.30; Ir 1.07 1.51 1.50; Ir -1.71 1.37 0.98; Si -0.02 2.39 -0.40; Ir -1.79 -0.18 -1.64; Si 2.44 -0.11 0.19; Ir -1.74 -1.71 0.92; Si -0.82 -0.19 2.54"}, "path": {"about": "These hops can be repeated without end, with any steps between forms that differ by under 0.35 Å, which are taken to have no barrier and aren't listed. Energies here are r²SCAN's with the quicker settings, which can be 0.1 eV or more off, over form A, which is the lowest. A form with no energy wasn't fully relaxed in DFT, and its shape may be a learned potential's.", "forms": {"A": {"energy, eV": 0.0, "form": "The guest is on a site of Si, 0.09 Å from its centre. An atom of Si (4.0 Å from the guest) lies off the sites, or shares one.", "guest's nearest atoms' distances, Å": {"Ir": [2.31, 2.35, 2.38, 2.46, 2.5, 2.52], "Si": [2.68, 2.76]}}, "B": {"energy, eV": 0.13, "form": "The guest is on a site of Si, 0.06 Å from its centre. An atom of Si (4.3 Å from the guest) lies off the sites, or shares one.", "guest's nearest atoms' distances, Å": {"Ir": [2.35, 2.37, 2.42, 2.46, 2.5, 2.52], "Si": [2.65, 2.8]}}, "C": {"energy, eV": 0.63, "form": "The guest is on a site of Si, 0.53 Å from its centre. Site with no atom of its own within 0.7 Å: Si (3.1 Å from the guest). An atom of Si (2.5 Å from the guest) lies off the sites, or shares one. An atom of Si (3.9 Å from the guest) lies off the sites, or shares one.", "guest's nearest atoms' distances, Å": {"Ir": [2.31, 2.32, 2.34, 2.41, 2.52, 3.0], "Si": [2.45]}}, "D": {"energy, eV": 0.28, "form": "The guest is on a site of Si, 0.29 Å from its centre. An atom of Si (2.5 Å from the guest) lies off the sites, or shares one.", "guest's nearest atoms' distances, Å": {"Ir": [2.32, 2.41, 2.41, 2.42, 2.42, 2.59], "Si": [2.5]}}, "E": {"energy, eV": 0.54, "form": "The guest lies 1.26 Å from the nearest site, which is one of Si. Site with no atom of its own within 0.7 Å: Si (1.3 Å from the guest). An atom of Si (2.1 Å from the guest) lies off the sites, or shares one.", "guest's nearest atoms' distances, Å": {"Si": [2.09, 2.61], "Ir": [2.2, 2.2, 2.21]}}, "F": {"energy, eV": 0.88, "form": "The guest lies 1.49 Å from the nearest site, which is one of Ir.", "guest's nearest atoms' distances, Å": {"Ir": [2.12, 2.25, 2.26, 2.4], "Si": [2.31, 2.47, 2.58]}}, "G": {"energy, eV": 1.08, "form": "The guest lies 1.91 Å from the nearest site, which is one of Si.", "guest's nearest atoms' distances, Å": {"Si": [2.23, 2.46, 2.46, 2.77], "Ir": [2.27, 2.27, 2.31, 2.39, 2.39]}}, "H": {"energy, eV": 1.09, "form": "The guest lies 1.88 Å from the nearest site, which is one of Si.", "guest's nearest atoms' distances, Å": {"Si": [2.29, 2.29, 2.48, 2.54], "Ir": [2.34, 2.34, 2.39, 2.43, 2.43, 2.51]}}, "I": {"energy, eV": 1.03, "form": "The guest lies 1.64 Å from the nearest site, which is one of Si. Sites with no atom of their own within 0.7 Å: Si (1.6 Å from the guest), Si (1.7 Å from the guest). An atom of Si (2.3 Å from the guest) lies off the sites, or shares one. An atom of Si (2.4 Å from the guest) lies off the sites, or shares one.", "guest's nearest atoms' distances, Å": {"Ir": [2.26, 2.32, 2.34, 2.38], "Si": [2.29, 2.36, 2.44, 2.67]}}, "J": {"energy, eV": 1.15, "form": "The guest lies 1.47 Å from the nearest site, which is one of Si. Site with no atom of its own within 0.7 Å: Si (1.5 Å from the guest). An atom of Si (2.6 Å from the guest) lies off the sites, or shares one.", "guest's nearest atoms' distances, Å": {"Ir": [2.29, 2.36, 2.41, 2.45, 2.59], "Si": [2.38, 2.44, 2.61, 2.79]}}, "K": {"energy, eV": null, "form": "The guest is on a site of Si, 0.63 Å from its centre. An atom of Si (2.2 Å from the guest) lies off the sites, or shares one.", "guest's nearest atoms' distances, Å": {"Si": [2.16, 2.47], "Ir": [2.24, 2.29, 2.41, 2.55]}}, "L": {"energy, eV": 0.27, "form": "The guest is on a site of Si, 0.3 Å from its centre. An atom of Si (2.5 Å from the guest) lies off the sites, or shares one.", "guest's nearest atoms' distances, Å": {"Ir": [2.29, 2.36, 2.36, 2.36, 2.95, 2.95], "Si": [2.5, 2.61, 2.61]}}}, "hops": [{"from": "A", "to": "B", "top, eV": null, "note": "No saddle was shown to join these forms. The path is a learned potential's or a straight one, which DFT checked only by single points."}, {"from": "B", "to": "C", "in which": "an atom of Si moves 1.49 Å", "top, eV": 0.95}, {"from": "C", "to": "D", "top, eV": null, "note": "No saddle was shown to join these forms. The path is a learned potential's or a straight one, which DFT checked only by single points."}, {"from": "D", "to": "E", "top, eV": null, "note": "No saddle was shown to join these forms. The path is a learned potential's or a straight one, which DFT checked only by single points."}, {"from": "E", "to": "F", "in which": "the guest moves 1.16 Å", "top, eV": 1.07}, {"from": "F", "to": "G", "in which": "the guest moves 0.69 Å", "top, eV": 1.12}, {"from": "G", "to": "H", "in which": "the guest moves 0.61 Å", "top, eV": 1.17}, {"from": "H", "to": "I", "in which": "an atom of Si moves 0.69 Å and the guest moves 0.56 Å", "top, eV": 1.15}, {"from": "I", "to": "J", "in which": "an atom of Si moves 0.86 Å", "top, eV": 1.17}, {"from": "J", "to": "K", "in which": "the guest moves 0.84 Å", "top, eV": 1.32}, {"from": "K", "to": "L", "top, eV": null, "note": "No saddle was shown to join these forms. The path is a learned potential's or a straight one, which DFT checked only by single points."}, {"from": "L", "to": "K", "top, eV": null, "note": "No saddle was shown to join these forms. The path is a learned potential's or a straight one, which DFT checked only by single points."}, {"from": "K", "to": "J", "in which": "the guest moves 0.84 Å", "top, eV": 1.32}, {"from": "J", "to": "I", "in which": "an atom of Si moves 0.86 Å", "top, eV": 1.17}, {"from": "I", "to": "H", "in which": "an atom of Si moves 0.69 Å and the guest moves 0.56 Å", "top, eV": 1.15}, {"from": "H", "to": "G", "in which": "the guest moves 0.61 Å", "top, eV": 1.17}, {"from": "G", "to": "F", "in which": "the guest moves 0.69 Å", "top, eV": 1.12}, {"from": "F", "to": "E", "in which": "the guest moves 1.16 Å", "top, eV": 1.07}, {"from": "E", "to": "D", "top, eV": null, "note": "No saddle was shown to join these forms. The path is a learned potential's or a straight one, which DFT checked only by single points."}, {"from": "D", "to": "C", "top, eV": null, "note": "No saddle was shown to join these forms. The path is a learned potential's or a straight one, which DFT checked only by single points."}, {"from": "C", "to": "B", "in which": "an atom of Si moves 1.49 Å", "top, eV": 0.95}, {"from": "B", "to": "A", "top, eV": null, "note": "No saddle was shown to join these forms. The path is a learned potential's or a straight one, which DFT checked only by single points."}]}, "notes_on_the_results": {"doubts": ["In the lowest interstitial at least one of the host's atoms has left its own site, which may take a high barrier. The values assume that such an atom stays near, though it may go off altogether and leave the guest with a vacancy. By the quicker settings, the guest in the undisturbed crystal lies about 0.9 eV higher, and would have a higher solution energy, a stronger binding to vacancies and perhaps a lower barrier, by up to that much.", "At a limiting saddle it's mostly the host's atoms that move, so its prefactor assumes a quantum of 20 meV for them.", "The barrier of a further direction rests on a hop that DFT checked only by single points, as no descent from a saddle confirmed it. No path was found without that hop.", "The barrier of a further direction rests on a hop that DFT checked only by single points, as no descent from a saddle confirmed it. Without that hop the quicker settings give 1.72 eV, in place of 1.59.", "The barrier rests on a hop that DFT checked only by single points, as no descent from a saddle confirmed it. Without that hop the quicker settings give 1.72 eV, in place of 1.32."]}, "run_times": ["a perfect crystal, relaxed in r²SCAN in VASP, 4 runs (1 to 8 atoms): 74 to 867 s each on 32 vCPUs (AMD EPYC, Intel Xeon).", "a perfect crystal, relaxed in PBEsol in VASP, 3 runs (1 to 8 atoms): 35 to 683 s each on 32 vCPUs (AMD EPYC).", "a perfect crystal, relaxed in RPBE in VASP, 3 runs (1 to 8 atoms): 33 to 605 s each on 32 vCPUs (AMD EPYC, Intel Xeon).", "a perfect crystal, relaxed in r²SCAN+rVV10 in VASP, 3 runs (1 to 8 atoms): 77 to 1,125 s each on 32 vCPUs (AMD EPYC).", "a reference gas, relaxed in r²SCAN in VASP, with its vibrations, 3 runs (2 to 4 atoms): 186 to 377 s each on 16 vCPUs (AMD EPYC).", "a reference gas, relaxed in PBEsol in VASP, with its vibrations, 3 runs (2 to 4 atoms): 65 to 195 s each on 16 vCPUs (AMD EPYC, Intel Xeon).", "a reference gas, relaxed in RPBE in VASP, with its vibrations, 3 runs (2 to 4 atoms): 90 to 153 s each on 16 vCPUs (AMD EPYC).", "a reference gas, relaxed in r²SCAN+rVV10 in VASP, with its vibrations, 3 runs (2 to 4 atoms): 446 to 859 s each on 16 vCPUs (AMD EPYC).", "single points in r²SCAN and r²SCAN+rVV10 in VASP, with Bader charges by critic2, and r²SCAN's levels on the fine mesh, 10 runs (96 to 97 atoms): 1,524 to 6,933 s each on 32 vCPUs (AMD EPYC, Intel Xeon).", "a PBEsol single point in VASP, on the coarse mesh, 10 runs (96 to 97 atoms): 359 to 504 s each on 16 vCPUs (AMD EPYC, Intel Xeon).", "a RPBE single point in VASP, on the coarse mesh, 10 runs (96 to 97 atoms): 411 to 914 s each on 16 vCPUs (AMD EPYC, Intel Xeon).", "a search for forms and paths with the learned potential PET-OMat-S 1.0, which only proposes structures (97 atoms): 767 s on 8 vCPUs (Intel Xeon).", "a search for forms and paths with the learned potential PET-MAD-S 1.6, which only proposes structures (97 atoms): 1,889 s on 8 vCPUs (AMD EPYC).", "the choice of the next runs, with any further paths from the learned potential PET-OMat-S 1.0, 19 runs: 3 to 141 s each on 4 vCPUs (AMD EPYC, Intel Xeon).", "a r²SCAN single point in VASP, to screen a proposed structure, 99 runs (97 atoms): 319 to 1,069 s each on 16 vCPUs (AMD EPYC, Intel Xeon).", "a r²SCAN relaxation in VASP, with the guest's force constants, 15 runs (97 atoms): 1,143 to 3,040 s each on 32 vCPUs (AMD EPYC, Intel Xeon).", "a r²SCAN search for a saddle in VASP, with the guest's force constants and a descent to its ends, 17 runs (97 atoms): 770 to 5,495 s each on 32 vCPUs (AMD EPYC, Intel Xeon).", "a r²SCAN search for a saddle in VASP, from an elastic band, with the guest's force constants and a descent to its ends, 4 runs (97 atoms): 1,753 to 6,611 s each on 32 vCPUs (AMD EPYC, Intel Xeon).", "PBEsol single points in VASP, with and without spin, 2 runs (97 atoms): 821 to 1,179 s each on 16 vCPUs (AMD EPYC, Intel Xeon)."]}